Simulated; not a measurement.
{"formula": "Y3BiO3", "space_group": "C2/m", "property": "infrared spectrum", "method": {"name": "r²SCAN, from the harmonic vibrations at Γ and the Born charges", "program": "dft", "known_error": "In our tests of r²SCAN on 200 measured infrared and Raman lines of 41 crystals, half of the frequencies were within 1.6% and nine in ten within 7%, soft ones worst, but no intensity was compared with a measurement."}, "notes": ["By symmetry, the optical modes are 14Ag + 7Bg, seen in Raman spectra alone; and 6Au + 12Bu, seen in infrared spectra alone.", "Only a few kinds of bond are examined in naming a mode's motion, so it may also stretch others.", "The lines are at their harmonic, transverse frequencies. Stability away from Γ wasn't calculated. Intensities are areas, averaged over directions and for a mole of the formula as it's written. A relative one has the largest as 100, and is null where symmetry forbids the line. Brackets give the direction of the field that is absorbed. Only the main shares of the kinetic energy are given.", "The values leave out spin–orbit coupling."], "caution": "The crystal's structure or ground state is in some doubt; see the notes after the results.", "values": {"infrared_active_lines": 18, "strongest_line_cm-1": 355, "its_intensity_km_per_mol": 2281, "total_intensity_km_per_mol": 8205, "highest_polar_longitudinal_frequency_cm-1": 576, "lines": [{"frequency_cm-1": 58, "symmetry": "Ag", "relative_intensity": null, "raman_active": true, "kinetic_energy": "Bi 57%, Y 40%"}, {"frequency_cm-1": 61, "symmetry": "Bg", "relative_intensity": null, "raman_active": true, "kinetic_energy": "Bi 94%"}, {"frequency_cm-1": 83, "symmetry": "Ag", "relative_intensity": null, "raman_active": true, "kinetic_energy": "Bi 75%, Y 23%"}, {"frequency_cm-1": 89, "symmetry": "Au (∥ b)", "relative_intensity": 8, "raman_active": false, "kinetic_energy": "Bi 59%, Y 37%"}, {"frequency_cm-1": 95, "symmetry": "Bu (⊥ b)", "relative_intensity": 6, "raman_active": false, "kinetic_energy": "Y 60%, Bi 38%"}, {"frequency_cm-1": 99, "symmetry": "Au (∥ b)", "relative_intensity": 0, "raman_active": false, "kinetic_energy": "Y 90%"}, {"frequency_cm-1": 100, "symmetry": "Bu (⊥ b)", "relative_intensity": 5, "raman_active": false, "kinetic_energy": "Y 47%, Bi 41%"}, {"frequency_cm-1": 101, "symmetry": "Ag", "relative_intensity": null, "raman_active": true, "kinetic_energy": "Y 68%, Bi 27%"}, {"frequency_cm-1": 102, "symmetry": "Bu (⊥ b)", "relative_intensity": 4, "raman_active": false, "kinetic_energy": "Y 65%, Bi 26%"}, {"frequency_cm-1": 110, "symmetry": "Bg", "relative_intensity": null, "raman_active": true, "kinetic_energy": "Y 88%"}, {"frequency_cm-1": 120, "symmetry": "Ag", "relative_intensity": null, "raman_active": true, "kinetic_energy": "Y 66%, Bi 31%"}, {"frequency_cm-1": 136, "symmetry": "Ag", "relative_intensity": null, "raman_active": true, "kinetic_energy": "Y 68%, O 27%"}, {"frequency_cm-1": 140, "symmetry": "Au (∥ b)", "relative_intensity": 0, "raman_active": false, "kinetic_energy": "Y 96%"}, {"frequency_cm-1": 140, "symmetry": "Bu (⊥ b)", "relative_intensity": 10, "raman_active": false, "kinetic_energy": "Y 46%, O 41%"}, {"frequency_cm-1": 147, "symmetry": "Bg", "relative_intensity": null, "raman_active": true, "kinetic_energy": "Y 95%"}, {"frequency_cm-1": 156, "symmetry": "Bg", "relative_intensity": null, "raman_active": true, "kinetic_energy": "Y 98%"}, {"frequency_cm-1": 160, "symmetry": "Bu (⊥ b)", "relative_intensity": 6, "raman_active": false, "kinetic_energy": "Y 89%"}, {"frequency_cm-1": 163, "symmetry": "Ag", "relative_intensity": null, "raman_active": true, "kinetic_energy": "Y 85%"}, {"frequency_cm-1": 193, "symmetry": "Bu (⊥ b)", "relative_intensity": 9, "raman_active": false, "kinetic_energy": "Y 81%, O 19%"}, {"frequency_cm-1": 193, "symmetry": "Ag", "relative_intensity": null, "raman_active": true, "kinetic_energy": "Y 69%, O 30%"}, {"frequency_cm-1": 221, "symmetry": "Ag", "relative_intensity": null, "raman_active": true, "kinetic_energy": "Y 95%"}, {"frequency_cm-1": 245, "symmetry": "Bu (⊥ b)", "relative_intensity": 20, "raman_active": false, "kinetic_energy": "O 71%, Y 29%", "motion": "stretches Y–O"}, {"frequency_cm-1": 273, "symmetry": "Bu (⊥ b)", "relative_intensity": 12, "raman_active": false, "kinetic_energy": "Y 58%, O 42%"}, {"frequency_cm-1": 289, "symmetry": "Ag", "relative_intensity": null, "raman_active": true, "kinetic_energy": "Y 57%, O 43%"}, {"frequency_cm-1": 329, "symmetry": "Ag", "relative_intensity": null, "raman_active": true, "kinetic_energy": "O 88%"}, {"frequency_cm-1": 355, "symmetry": "Au (∥ b)", "relative_intensity": 100, "raman_active": false, "kinetic_energy": "O 88%", "motion": "stretches Y–O"}, {"frequency_cm-1": 366, "symmetry": "Ag", "relative_intensity": null, "raman_active": true, "kinetic_energy": "O 96%", "motion": "stretches Y–O"}, {"frequency_cm-1": 375, "symmetry": "Au (∥ b)", "relative_intensity": 11, "raman_active": false, "kinetic_energy": "O 91%", "motion": "stretches Y–O"}, {"frequency_cm-1": 384, "symmetry": "Bg", "relative_intensity": null, "raman_active": true, "kinetic_energy": "O 94%", "motion": "stretches Y–O"}, {"frequency_cm-1": 385, "symmetry": "Bg", "relative_intensity": null, "raman_active": true, "kinetic_energy": "O 94%", "motion": "stretches Y–O"}, {"frequency_cm-1": 390, "symmetry": "Bu (⊥ b)", "relative_intensity": 77, "raman_active": false, "kinetic_energy": "O 93%", "motion": "stretches Y–O"}, {"frequency_cm-1": 402, "symmetry": "Bu (⊥ b)", "relative_intensity": 61, "raman_active": false, "kinetic_energy": "O 91%", "motion": "stretches Y–O"}, {"frequency_cm-1": 405, "symmetry": "Ag", "relative_intensity": null, "raman_active": true, "kinetic_energy": "O 96%", "motion": "stretches Y–O"}, {"frequency_cm-1": 407, "symmetry": "Au (∥ b)", "relative_intensity": 0, "raman_active": false, "kinetic_energy": "O 95%", "motion": "stretches Y–O"}, {"frequency_cm-1": 459, "symmetry": "Bg", "relative_intensity": null, "raman_active": true, "kinetic_energy": "O 98%", "motion": "stretches Y–O"}, {"frequency_cm-1": 463, "symmetry": "Bu (⊥ b)", "relative_intensity": 19, "raman_active": false, "kinetic_energy": "O 98%", "motion": "stretches Y–O"}, {"frequency_cm-1": 472, "symmetry": "Ag", "relative_intensity": null, "raman_active": true, "kinetic_energy": "O 92%", "motion": "stretches Y–O"}, {"frequency_cm-1": 517, "symmetry": "Bu (⊥ b)", "relative_intensity": 12, "raman_active": false, "kinetic_energy": "O 94%", "motion": "stretches Y–O"}, {"frequency_cm-1": 529, "symmetry": "Ag", "relative_intensity": null, "raman_active": true, "kinetic_energy": "O 98%", "motion": "stretches Y–O"}]}, "structure": {"cell": {"a": 13.114, "b": 3.897, "c": 11.737, "beta": 118.43}, "sites": [["Y", "4i", 0.1221, 0, 0.4403], ["Y", "4i", 0.1291, 0, 0.9038], ["Y", "4i", 0.3459, 0, 0.795], ["Bi", "4i", 0.3815, 0, 0.3197], ["O", "4i", 0.0623, 0, 0.1911], ["O", "4i", 0.3108, 0, 0.5922], ["O", "4i", 0.3374, 0, 0.9857]], "relaxed_in": "r²SCAN", "starting_structure": "a guess, made by putting other elements into another crystal's structure, and relaxing or resizing it with learned potentials"}, "ground_state": {"method": "r²SCAN", "program": "dft", "energy_above_hull_meV_per_atom": 36, "magnetic_order": "none"}, "notes_on_the_results": {"notes": ["The Born charges, as means over directions and each element's atoms, are 4.17 for Y, −2.77 for Bi and −3.25 for O. A line's dipole needn't follow from the mean Born charges, since their principal values run from 2.94 to 5.18 for Y, from −3.99 to −1.97 for Bi and from −4.97 to −2.02 for O.", "The remaining notes are on the crystal's structure and ground state.", "In r²SCAN, a gap as narrow as this crystal's is often half the real one, or less."]}, "run_times": {"this_property": ["r²SCAN DFPT Γ-point phonons, permittivity and Born charges with their ground state (14 atoms, 108 k-points, 192-point k-mesh for the density and further k-points of its own for the field's response): 4.4 min on 16 vCPUs (AMD EPYC)."]}}